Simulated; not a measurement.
{"formula": "Fr2MnVS4", "space_group": "C2/c", "property": "altermagnetism and spin splitting", "method": {"name": "r²SCAN+rVV10", "program": "dft", "known_error": "Its classing of a given order agreed with a second analysis for all 137 antiferromagnets in our tests, so it is as sure as the calculated order and structure."}, "notes": ["These values belong to the calculated collinear order, which may well not be the real one, and another order would have others.", "The values leave out spin–orbit coupling.", "The remaining notes are on the crystal's structure and ground state.", "Nearly all the compounds of Fr from which the hull is built are copies of like elements' compounds, so a missing competing phase is likelier than usual.", "Without a U, the gap in r²SCAN+rVV10 of a compound with moments on an open d shell can be several times too narrow.", "r²SCAN+rVV10 can choose the wrong magnetic order, or give one to a crystal that really has none."], "caution": "The crystal's structure or ground state is in some doubt; see the notes after the results.", "values": {"is_altermagnet": false, "largest_spin_moment_within_a_sphere_μB": 3.86}, "structure": {"cell": {"a": 13.777, "b": 5.591, "c": 14.335, "beta": 117.6}, "sites": [["Fr", "8f", 0.1543, 0.2338, 0.076], ["Mn", "4e", 0, 0.005, 0.25], ["V", "4e", 0, 0.5044, 0.25], ["S", "8f", 0.0883, 0.2656, 0.6885], ["S", "8f", 0.1168, 0.2802, 0.3791]], "relaxed_in": "r²SCAN+rVV10", "starting_structure": "a guess, made by putting other elements into another crystal's structure, with its cell estimated from like compounds, by learned potentials and a fit to DFT's volumes"}, "ground_state": {"method": "r²SCAN+rVV10", "program": "dft", "energy_above_hull_meV_per_atom": 14, "magnetic_order": "antiferromagnetic", "kind_of_order_is_decided_in_this_method": false}, "notes_on_the_results": {"notes": ["In the calculated order, spins are parallel out to 5.59 Å, and opposed in all of the Mn–Mn pairs at 7.17 Å and in none at 7.43 Å. The real crystal's pattern can be another.", "It isn't an altermagnet, since an inversion takes one spin's atoms to the other's, which makes the two spins' bands the same at every k-point. None of the orders that were searched is one.", "The remaining notes are on the crystal's structure and ground state.", "The crystal's relaxation began in space group Fddd with 16 atoms in the primitive cell, and didn't keep that symmetry.", "The pattern of the opposed spins is in doubt, since the order that was lowest in rougher runs seems to lack a change of structure by which the ground state gained."]}}